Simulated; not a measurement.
{"property": "cleavage with guests", "host": "Cu", "host_structure": "fcc", "plane": "(1 1 1)", "guest": "H between sites", "coverage": "4.52 per nm², which is 1 in 4 of the plane's own cells", "series": ["The cleavage of fcc Cu on (1 1 1), with guests between sites, 1 in 4 cells", "The cleavage of fcc Cu on (1 1 1), with H between sites"], "definition": "The guests lie in an ordered sheet at the cut. The work of separation is the energy to part the crystal at a cut, per unit area, and so is the sum of the two new faces' energies. The rigid one moves the two sides apart with no atom relaxed, and the traction is its slope with the opening. The relaxed work's change for each guest is the guest's energy on the new face less that in the crystal, which is the segregation energy in Rice and Wang's theory of embrittlement. A negative one weakens the crystal. The number of guests is fixed, as in a fast fracture, and every cell is neutral. The relaxed work takes them from their lowest form in the crystal to their lowest on a face, and the rigid one parts the crystal as it has relaxed around them. The rigid values are those of one cut. The cut one layer further along, or one that leaves the guests on the other half, can be weaker. Other defects of the same atoms in the crystal, such as a guest on a host atom's site, with that atom pushed out, weren't searched, and may be lower. The z axis is the plane's normal, so a slab's upper face is (1 1 1).", "method": "r²SCAN in VASP 6.6.1 (a patched build), on 28 sites that are 14.4 Å thick, in a cell of 5.05 × 5.05 Å at 60°, with about 12.5 Å of vacuum once they're apart. The learned potential PET-MAD ranked the plane's cuts, of which r²SCAN's lowest was taken, and searched the clean faces for a reconstruction in this cell. It then relaxed the guest from a grid over the faces and from just under them, and from the crystal's empty spheres near the cut, in 140 relaxations. r²SCAN relaxed the lowest forms, and every value and structure here is DFT's. In the crystal the plane's lattice and the cell's lean were held, and its height relaxed on the coarser mesh, so the traction at no opening isn't quite zero. The guest was given no moment of its own in its relaxations. Proposed forms in which a layer peels off, or a whole dense plane of a clean face slides onto other sites, were left out, since in a metastable crystal they begin another phase. The slab's middle, with 4 of its atoms, was held as in the crystal. The rest was relaxed on 36 k-points, and the energy is on 108 k-points, with Methfessel–Paxton smearing of 0.3 eV and, where its faces differ, a dipole correction. A relaxation had that only if the slab has a gap and its two vacuum levels differ by over 1 eV. The closed cell has the same points in the plane, and its cut was opened by lengthening its third vector, with fewer points along that as it opens, which can move the curve's tail by up to 3% of the work. All values are from plane waves to 600 eV and the PAW datasets Cu_GW and H_GW. Stresses were corrected for the basis's Pulay stress. The clean cells were run without spin. PBEsol, RPBE and r²SCAN+rVV10 repeated the key energies, and the traction at r²SCAN's peak, as single points on its structures, strained to their own lattices, but for r²SCAN+rVV10, which is on r²SCAN's. The other functionals had the starting moments of r²SCAN's magnetic states, and tried no others. Bader's charges are from critic2. Neighbours are listed out to 3.08 Å, or to 1.22 times the nearest one's distance if that is more, and gaps are those on the k-mesh. There is no spin–orbit coupling, zero-point motion or temperature.", "known_errors": "On the cases calculated so far, the main method passed its check against published measurements, most of them taken from abstracts or at second hand: against hydrogen's measured heats of adsorption on metals, less those of solution, the sign was right in 16 of 16. The size was off by 27% (0.19 eV) at the median of 16, and typically 1.3 times the measured one, and the order was right in 96% of the pairs whose measurements differ by over 30%. In a few tests, a finer k-mesh, a thicker slab or single points in a second code, our DFT code, moved a guest's change in the relaxed work by about 0.01 eV, or under 1% of its cell's work. A harder search of 9 random cases moved none by over 0.01 eV. Those forms are included, but a face, or a guest on a site, may have a lower one too. The changes in the rigid work and the traction depend far more on the guest's form, and on how it lies to the cut: with N in AlN, two equally low forms give the first as 0.0 and −1.0 eV. ", "change_in_the_relaxed_work_eV_per_guest": {"r2SCAN": -0.79, "PBEsol": -0.7, "RPBE": -0.67, "r2SCAN+rVV10": -0.79}, "agreement_on_that_change": "The methods agree on the sign. They span 0.12 eV, or 16% of their mean size.", "change_in_the_relaxed_work_percent": {"r2SCAN": -18.3, "PBEsol": -15.4, "RPBE": -20.5, "r2SCAN+rVV10": -15.4}, "change_in_the_rigid_work_eV_per_guest": {"r2SCAN": -0.68, "PBEsol": -0.59, "RPBE": -0.54, "r2SCAN+rVV10": -0.67}, "change_in_the_peak_traction_percent": {"r2SCAN": -11.6, "PBEsol": -9.1, "RPBE": -9.6, "r2SCAN+rVV10": -10.8}, "agreement_on_the_traction's_change": "The methods agree on the sign. They span 2.5 percentage points, or 24% of their mean size.", "relaxed_work_of_separation_J_per_m2": {"with_guests": {"r2SCAN": 2.57, "PBEsol": 2.78, "RPBE": 1.768, "r2SCAN+rVV10": 3.15}, "clean": {"r2SCAN": 3.14, "PBEsol": 3.29, "RPBE": 2.22, "r2SCAN+rVV10": 3.72}}, "peak_traction_GPa": {"with_guests": {"r2SCAN": 19.7, "PBEsol": 21.6, "RPBE": 15.7, "r2SCAN+rVV10": 21.5}, "clean": {"r2SCAN": 22.2, "PBEsol": 23.7, "RPBE": 17.3, "r2SCAN+rVV10": 24.0}}, "cut": {"bonds_broken_in_the_cell": "12 Cu–Cu of 2.53 Å", "outermost_atoms": "4 Cu on both faces", "gap_between_its_atomic_planes_ang": 2.06}, "perfect_crystal_r2SCAN": {"space_group": "Fm-3m (225)", "conventional_cell_to_which_the_indices_refer": {"a_ang": 3.573}, "atoms": [{"element": "Cu", "neighbours_ang": "12 Cu at 2.527", "bader_charge_e": 0.0}]}, "guest_in_the_crystal_r2SCAN": {"distance_from_the_cut's_middle_ang": 0.0, "neighbours_ang": "6 Cu at 1.826", "bader_charge_e": -0.27, "expansion_along_the_normal_ang": 0.08, "starts_on_the_coarser_mesh": [{"start": "one of the search's", "ended": "as the one given"}, {"start": "one of the search's", "energy_eV": 0.17, "distance_from_the_cut's_middle_ang": 0.46, "neighbours_ang": "4 Cu at 1.636, 6 Cu at 2.954, 3 Cu at 2.975, 3 Cu at 3.057"}, {"start": "a shake of the best", "energy_eV": 0.0}], "structure": {"cell_ang": [[5.053, 0.0, 0.0], [2.527, 4.376, 0.0], [-2.527, -1.459, 14.518]], "atoms_ang": ["Cu 1.292 0.702 1.062", "Cu 2.535 1.446 3.126", "Cu 3.798 2.173 5.194", "Cu 5.061 2.903 7.255", "Cu 6.325 3.632 9.316", "Cu 7.588 4.359 11.384", "Cu 8.831 5.103 13.448", "Cu 2.535 2.903 1.050", "Cu 3.796 3.631 3.126", "Cu 5.061 4.361 5.192", "Cu 6.325 5.091 7.255", "Cu 7.588 5.820 9.318", "Cu 8.854 6.551 11.384", "Cu 10.115 7.279 13.460", "Cu 3.777 0.702 1.062", "Cu 5.061 1.444 3.136", "Cu 6.325 2.173 5.194", "Cu 7.588 2.903 7.255", "Cu 8.851 3.632 9.316", "Cu 10.115 4.361 11.374", "Cu 11.399 5.103 13.448", "Cu 5.061 2.927 1.062", "Cu 6.327 3.631 3.126", "Cu 7.588 4.361 5.194", "Cu 8.852 5.091 7.255", "Cu 10.115 5.821 9.316", "Cu 11.376 6.551 11.384", "Cu 12.642 7.255 13.448", "H 5.061 1.444 -0.004"]}}, "guest_on_a_face_r2SCAN": {"face": "upper", "height_over_the_host's_outermost_atom_ang": 0.91, "neighbours_ang": "3 Cu at 1.719", "bader_charge_e": -0.29, "work_function_eV": {"upper_face": 4.83, "lower_face": 4.85}, "starts_on_the_coarser_mesh": [{"start": "one of the search's", "ended": "as the one given"}, {"start": "one of the search's", "energy_eV": 0.02, "face": "upper", "height_over_the_host's_outermost_atom_ang": 0.92, "neighbours_ang": "3 Cu at 1.722, 1 Cu at 3.044, 3 Cu at 3.071"}, {"start": "a shake of the best", "energy_eV": 0.0}], "structure": {"cell_ang": [[5.053, 0.0, 0.0], [2.527, 4.376, 0.0], [0.0, 0.0, 24.9]], "atoms_ang": ["Cu 1.265 0.730 6.290", "Cu 2.527 1.459 8.333", "Cu 3.790 2.188 10.382", "Cu 5.054 2.918 12.439", "Cu 6.323 3.651 14.497", "Cu 7.580 4.377 16.614", "Cu 8.845 5.107 18.629", "Cu 2.527 2.917 6.290", "Cu 3.790 3.648 8.333", "Cu 5.054 4.377 10.382", "Cu 6.317 5.106 12.439", "Cu 7.580 5.828 14.497", "Cu 8.842 6.566 16.530", "Cu 10.107 7.293 18.629", "Cu 3.789 0.730 6.290", "Cu 5.054 1.458 8.333", "Cu 6.317 2.188 10.382", "Cu 7.580 2.918 12.439", "Cu 8.838 3.651 14.497", "Cu 10.107 4.374 16.530", "Cu 11.369 5.107 18.629", "Cu 5.054 2.918 6.293", "Cu 6.318 3.648 8.333", "Cu 7.580 4.377 10.386", "Cu 8.844 5.106 12.439", "Cu 10.107 5.835 14.502", "Cu 11.372 6.566 16.530", "Cu 12.634 7.294 18.546", "H 2.527 1.459 19.542"]}}, "clean_slab_r2SCAN": {"work_function_eV": 4.85, "largest_move_from_the_crystal's_sites_ang": 0.03}, "rigid_opening_with_guests_r2SCAN": {"columns": ["opening_ang", "energy_J_per_m2", "traction_GPa"], "rows": ["0 | 0.0 | 0.02", "0.25 | 0.252 | 16.7", "0.45 | 0.625 | 19.7", "0.65 | 1.009 | 18.4", "0.9 | 1.429 | 15.0", "1.4 | 2.008 | 8.56", "2.2 | 2.44 | 3.08", "apart | 2.656 | –"]}, "rigid_opening_clean_r2SCAN": {"columns": ["opening_ang", "energy_J_per_m2", "traction_GPa"], "rows": ["0 | 0.0 | -0.19", "0.25 | 0.274 | 18.7", "0.45 | 0.694 | 22.2", "0.65 | 1.133 | 21.2", "0.9 | 1.622 | 17.8", "1.4 | 2.318 | 10.5", "2.2 | 2.866 | 4.09", "apart | 3.148 | –"]}, "run_times": ["r²SCAN relaxation of the crystal, in VASP (1 atoms): 227 s on 16 vCPUs (AMD EPYC).", "a search of cuts and their faces on the learned potential PET-MAD (7 atoms): 66 s on 16 vCPUs (Intel Xeon).", "r²SCAN relaxation of a slab, in VASP (7 atoms): 104 s on 16 vCPUs (AMD EPYC).", "r²SCAN relaxation of a slab, from a shake, in VASP (7 atoms): 236 s on 16 vCPUs (AMD EPYC).", "a search of faces in a wider cell on the learned potential PET-MAD (28 atoms): 185 s on 16 vCPUs (AMD EPYC).", "r²SCAN relaxation of a slab, in VASP, 3 runs (28 to 29 atoms): 208 to 400 s each on 32 vCPUs (AMD EPYC).", "r²SCAN relaxation of a slab, from a shake, in VASP, 2 runs (28 to 29 atoms): 1,334 to 1,739 s each on 32 vCPUs (AMD EPYC, Intel Xeon).", "a search of a guest's sites on the learned potential PET-MAD (28 atoms): 71 s on 16 vCPUs (Intel Xeon).", "r²SCAN single point of the closed cell, in VASP, 3 runs (28 to 29 atoms): 262 to 1,011 s each on 32 vCPUs (AMD EPYC, Intel Xeon).", "r²SCAN single point of a slab, in VASP, 4 runs (28 to 29 atoms): 342 to 851 s each on 32 vCPUs (AMD EPYC).", "r²SCAN single point of a partly opened cut, in VASP, 12 runs (28 to 29 atoms): 322 to 592 s each on 32 vCPUs (AMD EPYC, Intel Xeon).", "PBEsol relaxation of the crystal, in VASP (1 atoms): 38 s on 16 vCPUs (AMD EPYC).", "PBEsol single point of the closed cell, in VASP, 2 runs (28 to 29 atoms): 480 to 579 s each on 32 vCPUs (AMD EPYC).", "PBEsol single point of a slab, in VASP, 4 runs (28 to 29 atoms): 275 to 378 s each on 32 vCPUs (AMD EPYC).", "PBEsol single point of a partly opened cut, in VASP, 2 runs (28 to 29 atoms): 206 to 263 s each on 32 vCPUs (AMD EPYC).", "RPBE relaxation of the crystal, in VASP (1 atoms): 43 s on 16 vCPUs (AMD EPYC).", "RPBE single point of the closed cell, in VASP, 2 runs (28 to 29 atoms): 441 to 539 s each on 32 vCPUs (AMD EPYC).", "RPBE single point of a slab, in VASP, 4 runs (28 to 29 atoms): 289 to 416 s each on 32 vCPUs (AMD EPYC).", "RPBE single point of a partly opened cut, in VASP, 2 runs (28 to 29 atoms): 268 to 296 s each on 32 vCPUs (AMD EPYC, Intel Xeon).", "r²SCAN+rVV10 single point of the closed cell, in VASP, 2 runs (28 to 29 atoms): 527 to 982 s each on 32 vCPUs (AMD EPYC, Intel Xeon).", "r²SCAN+rVV10 single point of a slab, in VASP, 4 runs (28 to 29 atoms): 476 to 600 s each on 32 vCPUs (AMD EPYC, Intel Xeon).", "r²SCAN+rVV10 single point of a partly opened cut, in VASP, 2 runs (28 to 29 atoms): 475 to 541 s each on 32 vCPUs (AMD EPYC).", "a search of a guest's sites under the faces on the learned potential PET-MAD (28 atoms): 28 s on 16 vCPUs (Intel Xeon).", "a search of a guest's sites in the crystal on the learned potential PET-MAD (28 atoms): 100 s on 16 vCPUs (AMD EPYC).", "r²SCAN relaxation of the crystal with its guest, in VASP, 2 runs (29 atoms): 215 to 243 s each on 32 vCPUs (AMD EPYC, Intel Xeon).", "r²SCAN relaxation of the crystal with its guest, from a shake, in VASP (29 atoms): 2,760 s on 32 vCPUs (AMD EPYC)."]}